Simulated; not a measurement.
{"material": "A monolayer of CuGaP₂S₆, of CuInP₂S₆'s type, with added electrons or holes", "series": ["A monolayer of CuGaP₂S₆, of CuInP₂S₆'s type: the density of added electrons changes"], "method": "Plane-wave PAW DFT in VASP, for free-standing layers, in r²SCAN+rVV10, PBEsol, PBEsol with spin–orbit coupling and LDA at 600 eV and 15×15 k-points. Each method's structures were relaxed with no field or carriers, and their atoms are held, so only the electrons respond. Electrons are added, or for a negative density taken away, with Fermi–Dirac fillings at 300 K and a truncated Coulomb interaction. So their field is the same on both sides, as between two distant, equal gates. A point is null where that field would pull the electrons out into the vacuum. Energies are the electrons' free energies. There is no magnetism, and spin–orbit coupling only where it's named, though it can decide which valleys the carriers fill. VASP's BRMIX warning comes at the first mixing, since the runs start from neutral atoms. At +1 and +3×10¹³ electrons/cm² the carriers can fill light pockets, so all but the energies are from 27×27 k-points. Each layer's type of structure is assumed, and it may never have been made in that form. The FFT grids are set by hand, so that compared runs share them, and VASP warns wherever one is under its accurate size.", "definitions": "The cell is hexagonal, with 10 atoms. The polar shift is the height of the mobile ion (Cu or Ag) over the middle of the chalcogens' two planes. The top of the reversal is the highest point of the path by which every cell reverses at once, with the lattice held and with no field or carriers. The opposite polarity is the polar form's mirror image, with the opposite steps. The potential's step is the electrostatic potential in the vacuum above less that below, and so is positive where the dipole points up. With carriers, each side's sloping potential is carried on to the plane midway between the outermost atoms. Each list runs over the stated points.", "known_errors": ["The response to carriers wasn't checked against measurements in these layers.", "With the atoms held, the lattice's own response is missing."], "added_electrons_1e13_per_cm2": [-10, -3, -1, 0, 1, 3], "polar form": {"potential's_step_mV": {"r²SCAN+rVV10": [533.9, 508.2, 489.4, 472.3, 462.7, 443.8], "PBEsol": [463.3, 451.5, 444.9, 439.4, 429.3, 410.0], "PBEsol with spin–orbit coupling": [464.6, 452.8, 445.7, 439.3, 429.2, 409.9], "LDA": [453.0, 444.6, 439.3, 434.3, 425.2, 407.6]}, "Fermi_level_over_the_carriers'_band_edge_meV": {"r²SCAN+rVV10": [-96.0, -17.0, 19.0, null, 66.0, 171.0], "PBEsol": [-96.0, -23.0, 17.0, null, 79.0, 198.0], "PBEsol with spin–orbit coupling": [-99.0, -26.0, 15.0, null, 79.0, 198.0], "LDA": [-97.0, -23.0, 18.0, null, 79.0, 192.0]}}, "energies_meV_per_cell": {"the top of the reversal over the polar form": {"r²SCAN+rVV10": [29.11, 153.54, 195.46, 217.41, 215.15, 208.92], "PBEsol": [19.43, 131.48, 168.8, 188.41, 186.13, 179.38], "LDA": [-2.29, 109.64, 146.3, 165.48, 162.09, 153.68]}}, "r²SCAN+rVV10_structure_of_the_polar_form": {"cell_A": [[5.1734, -2.9869, 0.0], [5.1734, 2.9869, 0.0], [0.0, 0.0, 18.0]], "fractional_positions": {"Cu": "0.3333 0.3333 0.5736", "Ga": "0.6667 0.6667 0.4869", "P": "0.0000 0.0000 0.5599; 0.0000 0.0000 0.4378", "S": "0.9612 0.3479 0.5904; 0.6762 0.3322 0.4098; 0.6908 0.9612 0.5904; 0.9916 0.6762 0.4098; 0.3479 0.6908 0.5904; 0.3322 0.9916 0.4098"}}, "run_times": ["r²SCAN+rVV10 relaxation in VASP, 8 runs (10 atoms): 838 to 2,048 s each on 16 vCPUs (AMD EPYC, Intel Xeon).", "r²SCAN+rVV10 relaxation in VASP, 3 runs (10 atoms): 1,044 to 1,449 s each on 32 vCPUs (AMD EPYC).", "r²SCAN+rVV10 elastic band in VASP, 4 runs (10 atoms): 1,726 to 4,170 s each on 32 vCPUs (AMD EPYC).", "r²SCAN+rVV10 single point with carriers in VASP, 14 runs (10 atoms): 222 to 1,035 s each on 32 vCPUs (AMD EPYC, Intel Xeon).", "PBEsol relaxation in VASP, 5 runs (10 atoms): 203 to 1,834 s each on 8 vCPUs (AMD EPYC, Intel Xeon).", "PBEsol relaxation in VASP, 3 runs (10 atoms): 864 to 1,486 s each on 16 vCPUs (AMD EPYC).", "PBEsol elastic band in VASP, 3 runs (10 atoms): 857 to 1,890 s each on 32 vCPUs (AMD EPYC, Intel Xeon).", "PBEsol single point with carriers in VASP, 14 runs (10 atoms): 97 to 597 s each on 32 vCPUs (AMD EPYC, Intel Xeon).", "PBEsol single point with carriers and spin–orbit coupling in VASP, 8 runs (10 atoms): 876 to 4,368 s each on 32 vCPUs (AMD EPYC, Intel Xeon).", "LDA relaxation in VASP, 5 runs (10 atoms): 239 to 1,839 s each on 8 vCPUs (AMD EPYC, Intel Xeon).", "LDA relaxation in VASP, 2 runs (10 atoms): 809 to 1,447 s each on 16 vCPUs (AMD EPYC).", "LDA elastic band in VASP (10 atoms): 914 s on 32 vCPUs (Intel Xeon).", "LDA single point with carriers in VASP, 14 runs (10 atoms): 74 to 598 s each on 32 vCPUs (AMD EPYC)."]}